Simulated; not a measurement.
{"formula": "AcMnOTe2", "space_group": "C2/m", "property": "magnetocrystalline anisotropy and orbital moments", "method": {"name": "r²SCAN with spin–orbit coupling, in the projected form, by second variation, summed by tetrahedra, without the spins' canting", "program": "dft", "known_error": "On 20 ferromagnetic metals in our tests, given their measured structures and orders, it had the measured easy direction for 16 and the anisotropy constant within a factor of two for 10, but another order can reverse its sign. r²SCAN has no unique form for spins that can tilt. On 60 random magnets with small cells, in the DFT code but with smearing, older PAW data and coarser k-meshes, the spin–orbit part in its multicollinear form, which we trust less, differed from the projected form's by a median of 21%, and had the other sign for 6."}, "notes": ["These values belong to the calculated collinear order, which may well not be the real one, and another order would have others.", "The anisotropy field is 2K/M, the magnetic hardness is √(K/μ₀M²), and the bound on the energy product is for a coercivity as large as that field.", "With so heavy an element, second variation can be a third off a self-consistent result.", "The anisotropy is for 0 K, and includes the dipolar energy. We haven't tested the orbital moments against measurements.", "An element's sites are numbered as they come in the structure.", "The remaining notes are on the crystal's structure and ground state.", "r²SCAN can give a metal moments that are too large, or that the real one lacks, and can choose the wrong order."], "values": {"anisotropy_constant_MJ_per_m3": 3.49, "anisotropy_energy_meV_per_magnetic_atom": 2.7, "easy_axis": "[1 0 0.23]", "hard_axis": "[−0.11 0 1]", "direction_is_clear_of_the_k_point_error": true, "anisotropy_field_T": 22, "magnetic_hardness_parameter": 5.28, "bound_on_the_energy_product_kJ_per_m3": 31, "spin_magnetisation_T": 0.4, "orbital_moments_μB": {"spins along [1 0 0.23]": {"Mn1": 0.049, "Mn2": 0.032, "Te1": 0.038, "Te2": 0.027}, "spins along b": {"Mn1": 0.043, "Mn2": 0.01, "Te1": 0.02, "Te2": 0.028}}}, "structure": {"cell": {"a": 12.326, "b": 4.241, "c": 9.363, "beta": 91.44}, "sites": [["Mn", "2a", 0, 0, 0], ["Mn", "2d", 0, 0.5, 0.5], ["Ac", "4i", 0.2259, 0, 0.6724], ["O", "4i", 0.3328, 0, 0.4479], ["Te", "4i", 0.0474, 0, 0.2936], ["Te", "4i", 0.3559, 0, 0.0284]], "relaxed_in": "r²SCAN", "starting_structure": "a guess, made by putting other elements into another crystal's structure, and relaxing or resizing it with learned potentials"}, "ground_state": {"method": "r²SCAN", "program": "dft", "energy_above_hull_meV_per_atom": 41, "magnetic_order": "ferromagnetic"}, "notes_on_the_results": {"notes": ["Spin–orbit coupling is added to the collinear state by second variation. In r²SCAN the spin moments within atomic spheres are Mn1 3.96, Mn2 3.92, Te1 −0.03, Te2 −0.13 μB.", "The easiest direction is [1 0 0.23]. Spins along b cost 2.66 meV per magnetic atom more, and along [−0.11 0 1], the hardest, 4.21. The barrier between the first two is K = 3.49 MJ/m³, to within about 0.10 from the k-points and how they are summed.", "In meV per magnetic atom, the energy along b less that along [1 0 0.23] is made of +2.77 from spin–orbit coupling in second variation with smearing, −0.09 from removing the smearing and −0.02 from the dipolar fields between the atoms (without a sample's shape). Half the change in each element's spin–orbit energy is Mn +0.09, Ac +0.05, O −0.01, Te +2.22. That splits what two elements cause together equally between them, and would add up to the first part if second order were exact.", "Orbital moments are means over a site's atoms, projected on orthogonalised (Löwdin) atomic orbitals, in second variation, and positive where parallel to the atom's spin.", "The dipolar part is summed over the spin density of the run without spin–orbit coupling. It leaves out each atom's field on itself, taking an atom to be all the points that lie nearest to it. With touching spheres as the atoms, it would be −0.03 meV per magnetic atom, in place of −0.02.", "In its projected form, r²SCAN sees the spin density only along the direction that is being tested, so a tilt of the spins away from that direction has no exchange field. Symmetry lets the spins cant when they lie along some of these directions. The projected form leaves out the energy of that canting, which can exceed the whole anisotropy, and reverse its sign.", "The finest k-mesh has 4,374 points. The directions' energies are summed on it by tetrahedra, which have no smearing but converge more slowly with the k-mesh. The density, the spin and orbital moments and the elements' shares have a Gaussian smearing of 0.1 eV. The PAW data and the cutoff, of 594 eV, are the defaults of the DFT code."]}, "run_times": {"this_property": ["r²SCAN single point (10 atoms, 162 k-points, spin-polarised): 27 s on 8 vCPUs (Intel Xeon).", "NumPy and SciPy, dipolar sum over the spin density: 5 s on 8 vCPUs (Intel Xeon).", "r²SCAN single point with force-theorem magnetic anisotropy, continued from the converged state, 2 runs (10 atoms, 162 k-points, spin-polarised): 4.1 min (1,296-point k-mesh for the non-self-consistent bands) and 9.0 min (4,374-point k-mesh for the non-self-consistent bands) on 8 vCPUs (Intel Xeon).", "Together these used 1.8 vCPU-hours."]}}